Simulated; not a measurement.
{"series": "Ordered monolayers: R = butyl; bare anatase TiO₂(101); 2.58 molecules per nm²", "what_changes": "the head", "about": "These values are gathered from the members' own records, and the series may have further members that aren't given here. A pair of members is compared in the methods that have both. The methods disagree on it if two put it in opposite orders, each by more than any stated margin, and it's otherwise too close to tell if one is within that margin. Signs are counted likewise. A percentage is null where the mean size is within the margin. Agreement between methods doesn't show that they're right.", "quantities": [{"quantity": "the energy of the equation, per molecule, in eV", "methods_and_checks": ["Plane-wave PAW DFT in VASP 6.6.1, at 0 K with no vibrations. rev-vdW-DF2 relaxed the structures, and r²SCAN+rVV10, optB88-vdW and BEEF-vdW are single points on those. These calculations missed our marks against measured monolayers, as their changes of work function are off by 69 to 87%, mostly too negative, and their energies are unchecked. A second, harder search of 55 random layers found a packing over 0.1 eV lower for 3 of them, by up to 0.3 eV (16%). It moved their changes of work function, which depend strongly on the packing, by about 0.14 eV (12%) on average, and by up to 1.6 eV."], "members": [{"member": "R–COOH → RCOO* + H*", "rev-vdW-DF2": -1.57, "r²SCAN+rVV10": -1.78, "optB88-vdW": -1.84, "BEEF-vdW": -1.13}, {"member": "R–NH₂ → RNH₂*", "rev-vdW-DF2": -1.49, "r²SCAN+rVV10": -1.63, "optB88-vdW": -1.71, "BEEF-vdW": -1.16}, {"member": "R–OH → RO* + H*", "note": "Protons moved as it relaxed. In each cell the molecules have given none to the face, where by the equation they give 1. The values are of the relaxed structure.", "rev-vdW-DF2": -1.23, "r²SCAN+rVV10": -1.37, "optB88-vdW": -1.45, "BEEF-vdW": -0.95}, {"member": "R–PO(OH)₂ → RPO₃H* + H*", "rev-vdW-DF2": -2.51, "r²SCAN+rVV10": -2.82, "optB88-vdW": -2.81, "BEEF-vdW": -1.82}, {"member": "R–SH → RS* + H*", "note": "Protons moved as it relaxed. In each cell the molecules have given none to the face, where by the equation they give 1. The values are of the relaxed structure.", "rev-vdW-DF2": -1.1, "r²SCAN+rVV10": -1.19, "optB88-vdW": -1.32, "BEEF-vdW": -0.82}, {"member": "R–SO₃H → RSO₃* + H*", "rev-vdW-DF2": -2.08, "r²SCAN+rVV10": -2.36, "optB88-vdW": -2.38, "BEEF-vdW": -1.59}], "agreement": {"margin": 0.1, "all methods": {"on_each_member's_sign": {"agree": 6, "disagree": 0}, "on_each_pair's_order": {"agree": 14, "disagree": 0, "too_close_to_tell": 1}}, "r²SCAN+rVV10 against rev-vdW-DF2": {"on_each_member's_sign": {"agree": 6, "disagree": 0}, "on_each_pair's_order": {"agree": 14, "disagree": 0, "too_close_to_tell": 1}, "mean_difference": -0.195, "mean_absolute_difference_as_percent_of_the_mean_size": 11.7, "mean_absolute_difference_in_changes_between_members_as_percent_of_their_mean_size": 16.4}, "optB88-vdW against rev-vdW-DF2": {"on_each_member's_sign": {"agree": 6, "disagree": 0}, "on_each_pair's_order": {"agree": 14, "disagree": 0, "too_close_to_tell": 1}, "mean_difference": -0.255, "mean_absolute_difference_as_percent_of_the_mean_size": 15.3, "mean_absolute_difference_in_changes_between_members_as_percent_of_their_mean_size": 7.1}, "BEEF-vdW against rev-vdW-DF2": {"on_each_member's_sign": {"agree": 6, "disagree": 0}, "on_each_pair's_order": {"agree": 14, "disagree": 0, "too_close_to_tell": 1}, "mean_difference": 0.418, "mean_absolute_difference_as_percent_of_the_mean_size": 25.2, "mean_absolute_difference_in_changes_between_members_as_percent_of_their_mean_size": 28.8}}}, {"quantity": "the change of work function, in eV", "methods_and_checks": ["Plane-wave PAW DFT in VASP 6.6.1, at 0 K with no vibrations. rev-vdW-DF2 relaxed the structures, and r²SCAN+rVV10, optB88-vdW and BEEF-vdW are single points on those. These calculations missed our marks against measured monolayers, as their changes of work function are off by 69 to 87%, mostly too negative, and their energies are unchecked. A second, harder search of 55 random layers found a packing over 0.1 eV lower for 3 of them, by up to 0.3 eV (16%). It moved their changes of work function, which depend strongly on the packing, by about 0.14 eV (12%) on average, and by up to 1.6 eV."], "members": [{"member": "R–COOH → RCOO* + H*", "rev-vdW-DF2": -1.31, "r²SCAN+rVV10": -1.3, "optB88-vdW": -1.3, "BEEF-vdW": -1.23}, {"member": "R–NH₂ → RNH₂*", "rev-vdW-DF2": -1.87, "r²SCAN+rVV10": -1.89, "optB88-vdW": -1.87, "BEEF-vdW": -1.86}, {"member": "R–OH → RO* + H*", "note": "Protons moved as it relaxed. In each cell the molecules have given none to the face, where by the equation they give 1. The values are of the relaxed structure.", "rev-vdW-DF2": -1.86, "r²SCAN+rVV10": -1.89, "optB88-vdW": -1.87, "BEEF-vdW": -1.85}, {"member": "R–PO(OH)₂ → RPO₃H* + H*", "rev-vdW-DF2": -1.33, "r²SCAN+rVV10": -1.31, "optB88-vdW": -1.33, "BEEF-vdW": -1.27}, {"member": "R–SH → RS* + H*", "note": "Protons moved as it relaxed. In each cell the molecules have given none to the face, where by the equation they give 1. The values are of the relaxed structure.", "rev-vdW-DF2": -1.33, "r²SCAN+rVV10": -1.36, "optB88-vdW": -1.34, "BEEF-vdW": -1.32}, {"member": "R–SO₃H → RSO₃* + H*", "rev-vdW-DF2": -1.11, "r²SCAN+rVV10": -1.09, "optB88-vdW": -1.11, "BEEF-vdW": -1.03}], "agreement": {"margin": 0.3, "all methods": {"on_each_member's_sign": {"agree": 6, "disagree": 0}, "on_each_pair's_order": {"agree": 8, "disagree": 0, "too_close_to_tell": 7}}, "r²SCAN+rVV10 against rev-vdW-DF2": {"on_each_member's_sign": {"agree": 6, "disagree": 0}, "on_each_pair's_order": {"agree": 8, "disagree": 0, "too_close_to_tell": 7}, "mean_difference": -0.005, "mean_absolute_difference_as_percent_of_the_mean_size": 1.5, "mean_absolute_difference_in_changes_between_members_as_percent_of_their_mean_size": 7.9}, "optB88-vdW against rev-vdW-DF2": {"on_each_member's_sign": {"agree": 6, "disagree": 0}, "on_each_pair's_order": {"agree": 8, "disagree": 0, "too_close_to_tell": 7}, "mean_difference": -0.00167, "mean_absolute_difference_as_percent_of_the_mean_size": 0.3, "mean_absolute_difference_in_changes_between_members_as_percent_of_their_mean_size": 2.4}, "BEEF-vdW against rev-vdW-DF2": {"on_each_member's_sign": {"agree": 6, "disagree": 0}, "on_each_pair's_order": {"agree": 8, "disagree": 0, "too_close_to_tell": 7}, "mean_difference": 0.0417, "mean_absolute_difference_as_percent_of_the_mean_size": 2.8, "mean_absolute_difference_in_changes_between_members_as_percent_of_their_mean_size": 11.2}}}]}